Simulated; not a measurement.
{"reaction": "ZrF4 + AlH(CH3)2 → ZrHF3 + Al(CH3)2F", "what": "Exchange of ligands in the gas: F on Zr changes places with H on the Al of AlH(CH3)2.", "about": "One reaction of two uncharged molecules in the gas. The first is a precursor for atomic layer or chemical vapour deposition, a fragment of one or the product of its earlier exchanges, and the other a co-reactant, etchant, by-product or radical that it may meet. Such reactions run where doses overlap, and are only analogues of those on a surface. The reaction was listed by rule, so the same pair may react faster in another way, and its molecules may never have been made. Each is taken as a monomer, though some, such as BH3 and many of Al's, dimerise. Formulas show which atoms are joined, and no multiple bonds.", "method": {"program": "PySCF 2.15.1, in Gaussian basis sets with density fitting. Elements beyond Kr have scalar-relativistic core potentials, and lighter ones no relativity.", "search": "The learned potential OrbMol-v2 searched each molecule's shapes, conformers and spins. It sought the path from random guesses with the bonds half made, and by drawing the free molecules together, and followed each saddle down on both sides. Isomers of one complex are taken to interconvert freely.", "structures": "The lowest few forms of each molecule and the lowest path's saddles were relaxed in ωB97X-D3(BJ), in def2-TZVP with def2-SVP on C and H. So were that path's intermediates, and the reactants' complex and the deepest one where the potential binds them by over 34 kJ/mol, in one whole spin. That functional also gave the harmonic vibrations (by finite differences), the dipoles, the Mayer bond orders and the Hirshfeld charges, whose free atoms are spherical, spin-restricted Hartree–Fock ones.", "energies": "Single points on those structures in def2-TZVPD, with no counterpoise correction. ωB97M-V is the main method, and each molecule has the spin that is lowest in it. Open shells are unrestricted, and so is a singlet saddle, pair's complex or molecule with a partly filled d shell, where ωB97X-D3(BJ) finds that lower. Those states were tested for stability only in that functional, from which the others start. The d⁰ molecules of Cr, Ru and Os were tested too, unless a doubt says otherwise, but are taken as open shells only where all four functionals prefer that by 8 kJ/mol or more, since exact exchange favours it. Other singlet molecules are restricted and untested. r²SCAN has no exact exchange, and usually puts barriers too low. Spin–orbit coupling is left out, but for the levels of free O, OH and halogen atoms, which are from separate first-order PBE0 runs in our DFT code.", "CCSD(T)": "On restricted Hartree–Fock orbitals with a frozen core, in def2-TZVPP, plus MP2's change on going to def2-QZVPP. It isn't extrapolated to a complete basis. Transition metals' outer s and p shells, and the d shells of Ga to Br and In to I, are correlated in these valence bases with no counterpoise correction, which overbinds their saddles and complexes (by up to 26 kJ/mol, or 39%, in a few tests in MP2).", "thermal_terms": "Ideal gases at 1 bar, of rigid rotors with unscaled harmonic vibrations, each in one conformer. The entropy of modes under about 100 cm⁻¹ is damped by Grimme's formula. All the methods share these terms.", "rates": "Transition-state theory from the free reactants over each saddle, with Eckart's tunnelling. That is in series with their meeting, as hard spheres 5 Å across, and with the products' parting, by detailed balance with such a meeting (or for a single product, with its falling apart at kT/h). They're forward rates, in the limit of high pressure, with any complex in a steady state. An error of 10 kJ/mol changes one eightfold at 300 °C. The shared entropies' error can be tenfold too, and isn't in the spread."}, "known_errors": ["Against measurements on small molecules, ωB97M-V missed three of our five marks. Its reaction enthalpies are off by 7 kJ/mol on average (8%) in 27 cases with no transition metal, which passed, and by 20 (24%) in 14 with one, which missed. Its 16 rates of abstraction are off threefold on average, which passed. Its 12 other rates are off twentyfold, and their changes between like cases by 106%, which missed. The worst are its only two of transition metals: Ti(NMe2)4 with NH3 is ten million times too slow, for no known reason, and Fe(CO)4 with H2, which changes spin, 20,000 times too fast. Its 20 activation energies are off by 7 kJ/mol (42%), which missed. In that order CCSD(T), which lacks that Ti case, is off by 6%, 16%, elevenfold, eightfold and 21%. Four more cases have no calculated rate. Nearly all the rates are of silanes and germanes, and none is of Mo, W, Ru, Rh or Ir, nor of an exchange between centres, a silylation, an addition to an oxo or a transfer of O.", "In 47 random cases with a rate, most of them small, a separate search from other random starts gave one over ten times higher in 1 (2%), by 300,000 times, and over ten times lower in 2.", "DFT refines only the potential's lowest saddle for a stage, unless that fails. "], "molecules": {"ZrF4": {"spin": "singlet", "reacting_bonds": ["Zr–F 1.90 Å, order 0.92"], "charges_e": ["Zr +1.06"], "dipole_D": 0.01, "symmetry_number": 12}, "AlH(CH3)2": {"spin": "singlet", "reacting_bonds": ["Al–H 1.59 Å, order 0.94"], "charges_e": ["Al +0.55"], "dipole_D": 0.75, "symmetry_number": 2}, "ZrHF3": {"spin": "singlet", "reacting_bonds": ["Zr–H 1.85 Å, order 0.97"], "charges_e": ["Zr +0.95"], "dipole_D": 0.03, "symmetry_number": 3}, "Al(CH3)2F": {"spin": "singlet", "reacting_bonds": ["Al–F 1.67 Å, order 1.06"], "charges_e": ["Al +0.65"], "dipole_D": 1.97, "symmetry_number": 2}}, "reaction_enthalpy_at_298_K_kJ_mol": {"ωB97M-V": 21.8, "PW6B95-D3(BJ)": 23.7, "PBE0-D3(BJ)": 26.4, "r²SCAN-D4": 28.3, "CCSD(T)": 22.9, "range": "6.5 kJ/mol, 26% of their mean size", "signs": "agree"}, "of_which_zero_point_kJ_mol": 0.7, "reaction_entropy_at_298_K_J_mol_K": 13.6, "ωB97M-V_reaction_free_energy_at_1_bar_kJ_mol": {"100 °C": 16.7, "200 °C": 15.4, "300 °C": 14.0, "400 °C": 12.7}, "paths": [{"whole_spin": "singlet", "tries": 64, "path": "The lowest found. A lower one may exist.", "stages": [{"no_barrier": "On the potential the free reactants can fall together into an intermediate with both the old and the new bonds with no barrier. ωB97X-D3(BJ) single points at 21 places on that approach, from +1 to -140 kJ/mol over those molecules in their lowest spins, show none over 4 kJ/mol, though one between two of them wouldn't show, and that functional and basis tend to bind more than ωB97M-V does."}, {"no_barrier": "On the potential the free products can fall together into an intermediate with both the old and the new bonds with no barrier. ωB97X-D3(BJ) single points at 21 places on that approach, from +1 to -169 kJ/mol over those molecules in their lowest spins, show none over 4 kJ/mol, though one between two of them wouldn't show, and that functional and basis tend to bind more than ωB97M-V does."}], "lowest_complexes_found": [{"what": "an intermediate with both the old and the new bonds", "enthalpy_over_the_free_reactants_at_298_K_kJ_mol": {"ωB97M-V": -115.2, "PW6B95-D3(BJ)": -118.3, "PBE0-D3(BJ)": -115.4, "r²SCAN-D4": -120.8, "range": "5.6 kJ/mol, 5% of their mean size", "signs": "agree"}, "entropy_at_298_K_J_mol_K": -159.2, "parting": ["Zr–F 2.13 Å, order 0.40", "Al–H 1.74 Å, order 0.42"], "forming": ["Zr–H 2.00 Å, order 0.52", "Al–F 1.82 Å, order 0.57"], "other_bonds_between_the_two": ["Zr–Al 3.02 Å, order 0.17"], "charge_on_the_first_reactants_atoms_e": -0.05}, {"what": "the products' complex", "enthalpy_over_the_free_reactants_at_298_K_kJ_mol": {"ωB97M-V": -121.7, "PW6B95-D3(BJ)": -117.6, "PBE0-D3(BJ)": -109.4, "r²SCAN-D4": -117.6, "range": "12.3 kJ/mol, 11% of their mean size", "signs": "agree"}, "entropy_at_298_K_J_mol_K": -156.8, "parting": ["Zr–F 2.14 Å, order 0.39", "Al–H 4.03 Å, order 0.00"], "forming": ["Zr–H 1.83 Å, order 0.98", "Al–F 1.82 Å, order 0.58"], "other_bonds_between_the_two": ["F–Al 1.85 Å, order 0.54"], "charge_on_the_first_reactants_atoms_e": -0.03}, {"what": "the reactants' complex", "enthalpy_over_the_free_reactants_at_298_K_kJ_mol": {"ωB97M-V": -84.6, "PW6B95-D3(BJ)": -84.8, "PBE0-D3(BJ)": -81.5, "r²SCAN-D4": -89.6, "range": "8.1 kJ/mol, 10% of their mean size", "signs": "agree"}, "entropy_at_298_K_J_mol_K": -167.9, "parting": ["Zr–F 2.13 Å, order 0.38", "Al–H 1.58 Å, order 0.96"], "forming": ["Zr–H 4.04 Å, order 0.00", "Al–F 1.80 Å, order 0.61"], "other_bonds_between_the_two": ["Zr–C 2.39 Å, order 0.55"], "charge_on_the_first_reactants_atoms_e": -0.07}]}], "rates": {"no_saddle": "The methods enter only by the reaction's free energy, so their agreement says nothing of the rate's error.", "°C": [100, 200, 300, 400], "log10_rate_constant_cm3_per_molecule_and_s": {"ωB97M-V": [-11.9, -11.2, -10.7, -10.4], "PW6B95-D3(BJ)": [-12.1, -11.4, -10.9, -10.5], "PBE0-D3(BJ)": [-12.5, -11.7, -11.1, -10.7], "r²SCAN-D4": [-12.8, -11.9, -11.3, -10.9], "CCSD(T)": [-12.0, -11.3, -10.8, -10.5], "range": [0.9, 0.7, 0.6, 0.5]}, "ωB97M-V_log10_chance_per_collision": [-2.4, -1.7, -1.3, -1.1], "ωB97M-V_limited_at_300_°C_by": "the products' parting, so this is only a ceiling, and the need to line up can make the real rate far lower"}, "doubts": ["Some of these results are doubtful; see the notes after them."], "notes_on_the_results": {"doubts": ["At 100 °C and 1 bar a complex's free energy in ωB97M-V is 63 kJ/mol under both the free reactants' and the products'. So once collisions have cooled it the pair can be held there, and the products may come far more slowly than this rate, which counts only free reactants."]}, "run_times": ["search over shapes, conformers and spins, with the learned potential OrbMol-v2, 4 runs (5 to 10 atoms): 15 to 19 s each on 4 vCPUs (AMD EPYC, Intel Xeon).", "ωB97X-D3(BJ) relaxations and vibrations, and single points in four functionals, in PySCF (5 atoms): 78 s on 8 vCPUs (AMD EPYC).", "ωB97X-D3(BJ) relaxations and vibrations, and single points in four functionals, in PySCF, 3 runs (5 to 10 atoms): 95 to 127 s each on 4 vCPUs (AMD EPYC, Intel Xeon).", "search for a reaction's path, with the learned potential OrbMol-v2 (15 atoms): 418 s on 16 vCPUs (AMD EPYC).", "ωB97X-D3(BJ) single points along a path, in PySCF, 2 runs (15 atoms): 289 to 333 s each on 8 vCPUs (AMD EPYC).", "ωB97X-D3(BJ) relaxation of a complex, its vibrations, and single points in four functionals, in PySCF, 3 runs (15 atoms): 938 to 1,774 s each on 8 vCPUs (AMD EPYC).", "CCSD(T) in a triple-zeta basis, and MP2 in that and a quadruple-zeta one, in PySCF, 3 runs (5 to 10 atoms): 114 to 176 s each on 8 vCPUs (AMD EPYC).", "CCSD(T) in a triple-zeta basis, and MP2 in that and a quadruple-zeta one, in PySCF (10 atoms): 158 s on 4 vCPUs (AMD EPYC)."]}